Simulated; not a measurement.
{"formula": "RbBiP4O12", "space_group": "C2/c", "property": "orbital make-up of the electronic states", "method": {"name": "r²SCAN, with Löwdin's projections of the states", "program": "our DFT code", "known_error": "In our tests on 61 crystals, our DFT code and VASP agreed within 0.05 eV on a centre and 1 point on a share nine times in ten, but another choice of orbitals often changes a share by 10 to 60% of itself, and typically moves a centre by 0.1 eV, or by 0.3 for an early metal's d and 0.7 for a metal's p."}, "notes": ["Our DFT code projects the states on free atoms' orbitals, made orthogonal by Löwdin's method, and our own script averages over energy, so counts and shares are approximate.", "A shell's centre is the mean energy of the middle 80% of its filled states, over all its element's atoms, and its marks are the means around their 10% and 90% points. Its count includes its share of the bonds, so a formally empty shell has one too.", "Energies are from the valence-band top, and states are counted down to −12 eV, or −17 for Rb 4p and Bi 6s. A shell may have gaps between its marks, so its centre is a mean and needn't be a level. Weight in a distant band can pull a mark far out, and the centre too.", "The shares of the highest filled and the lowest empty state are means over any states that are degenerate with them. Those within 0.3 eV can differ, since a flatter band nearby can outweigh that state.", "The rest of the states lies in shells that aren't named, such as most elements' outer s, or in no orbital, as between the atoms. Most metals' empty p shells aren't projected on, so their neighbours' counts and shares take in part of that weight.", "These states are calculated without spin–orbit coupling, which would split Bi 6p and Rb 4p.", "The remaining notes are on the crystal's structure and ground state.", "With spin–orbit coupling a gap in r²SCAN is usually too narrow, so it needn't be nearer the real one than the gap without."], "caution": "Some of these results are doubtful; see the notes after them.", "values": {"filled_shells": {"Rb 4p": {"electrons_per_atom": 6.0, "centre_eV": -8.22, "lower_mark_eV": -8.4, "upper_mark_eV": -7.9}, "Bi 6s": {"electrons_per_atom": 1.9, "centre_eV": -7.32, "lower_mark_eV": -10.2, "upper_mark_eV": -0.7}, "Bi 6p": {"electrons_per_atom": 1.1, "centre_eV": -4.87, "lower_mark_eV": -6.5, "upper_mark_eV": -1.9}, "P 3p": {"electrons_per_atom": 1.1, "centre_eV": -5.89, "lower_mark_eV": -10.3, "upper_mark_eV": -2.0}, "O 2p": {"electrons_per_atom": 5.0, "centre_eV": -3.01, "lower_mark_eV": -7.6, "upper_mark_eV": -0.7}}, "shares_within_0.3_eV_of_the_valence_band_top_percent": {"O 2p": 89, "Bi 6s": 7, "P 3p": 1, "the rest": 3}, "shares_within_0.3_eV_of_the_conduction_band_bottom_percent": {"Bi 6p": 61, "O 2p": 9, "P 3p": 4, "the rest": 26}, "shares_of_the_highest_filled_state_percent": {"O 2p": 89, "Bi 6s": 8, "P 3p": 1, "the rest": 2}, "shares_of_the_lowest_empty_state_percent": {"Bi 6p": 61, "O 2p": 6, "P 3p": 4, "the rest": 28}}, "structure": {"cell": {"a": 7.856, "b": 12.697, "c": 10.586, "beta": 110.85}, "sites": [["Rb", "4e", 0, 0.1828, 0.25], ["Bi", "4e", 0, 0.8773, 0.25], ["P", "8f", 0.0386, 0.3318, 0.9947], ["P", "8f", 0.2164, 0.4787, 0.4376], ["O", "8f", 0.0681, 0.25, 0.6031], ["O", "8f", 0.0686, 0.4282, 0.9094], ["O", "8f", 0.0947, 0.3767, 0.4328], ["O", "8f", 0.1463, 0.0094, 0.4233], ["O", "8f", 0.2073, 0.2993, 0.1072], ["O", "8f", 0.227, 0.0279, 0.6816]], "relaxed_in": "r²SCAN", "starting_structure": "a guess, made by putting other elements into another crystal's structure, and relaxing or resizing it with learned potentials"}, "ground_state": {"method": "r²SCAN", "program": "our DFT code", "energy_above_hull_meV_per_atom": 0, "magnetic_order": "none"}, "notes_on_the_results": {"notes": ["What a shell has below the lowest energy that is counted, as in the 2s bands of N, O and F, is left out, so its count can be short. That limit may run through a band here, so the marks and centres of P 3p may depend on it.", "The highest energy at which Rb 4p holds most of the states is −8.07 eV, and the next band begins 1.45 eV above that.", "The remaining notes are on the crystal's structure and ground state.", "Without spin–orbit coupling, a wide gap in r²SCAN of an oxide of Bi is typically within about 10% of the measured edge of absorption."]}, "run_times": {"this_property": ["Our DFT code, r²SCAN single point with density of states (36 atoms, 48 k-points, 486-point k-mesh for the density of states): 2.4 min on 16 vCPUs (Intel Xeon)."]}}